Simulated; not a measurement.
{"formula": "La3PdSi3", "space_group": "C2/m", "property": "Bader charges", "method": {"name": "r²SCAN, with Bader's analysis of the density", "program": "our DFT code", "known_error": "In our tests on over 100 crystals, our DFT code's and VASP's mean charges of an element differed by 0.01 e in the median, and by about 0.3 e at most, in perchlorates, where our DFT code's match a calculation with all the electrons."}, "notes": ["Sites are numbered by element in the order of the structure's list, and are given only where an element's atoms differ by 0.05 e or more.", "A Bader charge is not an oxidation state: in a salt it's usually smaller, and in an alloy it also counts how the atoms share the space.", "Our own script averages the atoms' charges, and gives any maximum of the density on a bond between two like atoms of a non-metal or metalloid to those atoms.", "Electrons between the atoms, as in an electride, count as an atom's unless the density has a maximum there.", "The remaining notes are on the crystal's structure and ground state.", "r²SCAN can give a metal moments that are too large, or that the real one lacks, and can choose the wrong order."], "caution": "The crystal's structure or ground state is in some doubt; see the notes after the results.", "values": {"mean_charges_e": {"La": 1.37, "Pd": -1.04, "Si": -1.03}, "charges_of_unlike_sites_e": {"La1": 1.57, "La2": 1.21, "La3": 1.34, "Si1": -0.73, "Si2": -1.21, "Si3": -1.15}, "mean_basin_volumes_Å3": {"La": 24.1, "Pd": 23.8, "Si": 25.1}}, "structure": {"cell": {"a": 11.201, "b": 4.424, "c": 15.043, "beta": 113.14}, "sites": [["La", "4i", 0.088, 0, 0.3977], ["La", "4i", 0.1032, 0, 0.9247], ["La", "4i", 0.2669, 0, 0.2195], ["Pd", "4i", 0.214, 0, 0.6305], ["Si", "4i", 0.3919, 0, 0.4401], ["Si", "4i", 0.3973, 0, 0.9264], ["Si", "4i", 0.4367, 0, 0.7762]], "relaxed_in": "r²SCAN", "starting_structure": "a guess, made by putting other elements into a known structure and scaling its cell"}, "ground_state": {"method": "r²SCAN", "program": "our DFT code", "energy_above_hull_meV_per_atom": 9, "magnetic_order": "antiferromagnetic", "kind_of_order_is_decided_in_this_method": false}, "notes_on_the_results": {"notes": ["The remaining notes are on the crystal's structure and ground state.", "The crystal's relaxation moved far from the starting structure.", "The magnetic order is undecided, since the lowest states are too close to rank with confidence."]}, "run_times": {"this_property": ["Our DFT code, r²SCAN single point with Bader charges (28 atoms, 192 k-points, spin-polarised): 1.7 min on 16 vCPUs (AMD EPYC)."]}}